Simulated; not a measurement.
{"material": "Ca", "structure_type": "space group P6_3/mmc", "space_group": "P6_3/mmc (194)", "method": "Plane-wave PAW DFT, on a perfect, fully ordered crystal. r²SCAN, PBEsol and RPBE each relaxed it at 0 K within its space group, and searched its primitive cell for a lower electronic or magnetic state. Each keeps its own lattice. The main method is r²SCAN, whose lattice and moments any further method takes, with no such search. Spin–orbit coupling is left out unless it's named. The values are thermal means at 295 K over the interpolated bands' Fermi surface, of both spins. ρλ is the resistivity times the mean free path if every state has the same path, and at equal specularity and reflection a lower one usually means that walls and grain boundaries cost less. Its mean is that of the mean conductivity. The ballistic conductance is per area of the named plane. Sheets are counted in the double-zone scheme where the space group sticks bands together. These values have no lab check of their own.", "conventional_cell_by_method": {"r²SCAN": {"a_A": 3.9343, "c_A": 6.4772, "stress_left_GPa": 0.4}, "PBEsol": {"a_A": 3.8493, "c_A": 6.357}, "RPBE": {"a_A": 3.9734, "c_A": 6.5342}}, "primitive_cell_in_r²SCAN": {"vectors_A": [[3.9343, 0.0, 0.0], [-1.9671, 3.4072, 0.0], [0.0, 0.0, 6.4772]], "fractional_sites": [["Ca", 0.3333, 0.6667, 0.25], ["Ca", 0.6667, 0.3333, 0.75]]}, "doubts": ["Some of these results are doubtful; see the notes after them."], "by_method": {"r²SCAN": {"rho_lambda_1e-16_ohm_m2": {"along a": 17.9, "along c": 14.1, "mean": 16.4}, "ballistic_conductance_1e15_S_m2": {"(0001)": 0.488, "(10-10)": 0.424, "(11-20)": 0.428, "(10-11)": 0.455, "mean over all planes": 0.457}, "area_of_both_spins_per_A2": 18.6, "mean_speed_1e5_m_s": 5.13, "states_per_eV_and_atom": 1.2}, "PBEsol": {"rho_lambda_1e-16_ohm_m2": {"along a": 26.0, "along c": 15.5, "mean": 21.2}, "ballistic_conductance_1e15_S_m2": {"(0001)": 0.41, "(10-10)": 0.295, "(11-20)": 0.304, "(10-11)": 0.347, "mean over all planes": 0.354}, "area_of_both_spins_per_A2": 14.4, "mean_speed_1e5_m_s": 4.53, "states_per_eV_and_atom": 0.911}, "RPBE": {"rho_lambda_1e-16_ohm_m2": {"along a": 21.1, "along c": 14.8, "mean": 18.4}, "ballistic_conductance_1e15_S_m2": {"(0001)": 0.449, "(10-10)": 0.362, "(11-20)": 0.369, "(10-11)": 0.403, "mean over all planes": 0.407}, "area_of_both_spins_per_A2": 16.6, "mean_speed_1e5_m_s": 4.73, "states_per_eV_and_atom": 1.19}, "r²SCAN with spin–orbit coupling": {"rho_lambda_1e-16_ohm_m2": {"along a": 17.8, "along c": 14.2, "mean": 16.4}, "ballistic_conductance_1e15_S_m2": {"(0001)": 0.486, "(10-10)": 0.424, "(11-20)": 0.429, "(10-11)": 0.455, "mean over all planes": 0.456}, "area_of_both_spins_per_A2": 18.6, "mean_speed_1e5_m_s": 5.13, "states_per_eV_and_atom": 1.2}, "LAK": {"rho_lambda_1e-16_ohm_m2": {"along a": 16.7, "along c": 14.1, "mean": 15.7}, "ballistic_conductance_1e15_S_m2": {"(0001)": 0.501, "(10-10)": 0.454, "(11-20)": 0.457, "(10-11)": 0.479, "mean over all planes": 0.478}, "area_of_both_spins_per_A2": 19.5, "mean_speed_1e5_m_s": 5.38, "states_per_eV_and_atom": 1.17}, "TASK": {"rho_lambda_1e-16_ohm_m2": {"along a": 13.7, "along c": 14.0, "mean": 13.8}, "ballistic_conductance_1e15_S_m2": {"(0001)": 0.539, "(10-10)": 0.544, "(11-20)": 0.544, "(10-11)": 0.552, "mean over all planes": 0.544}, "area_of_both_spins_per_A2": 22.2, "mean_speed_1e5_m_s": 6.1, "states_per_eV_and_atom": 1.08}, "HSE06": {"rho_lambda_1e-16_ohm_m2": {"along a": 15.1, "along c": 13.1, "mean": 14.4}, "ballistic_conductance_1e15_S_m2": {"(0001)": 0.54, "(10-10)": 0.499, "(11-20)": 0.502, "(10-11)": 0.521, "mean over all planes": 0.521}, "area_of_both_spins_per_A2": 21.2, "mean_speed_1e5_m_s": 6.49, "states_per_eV_and_atom": 1.02}}, "mean_rho_lambda": {"range_across_methods_as_percent_of_their_mean": 45.0, "over_copper's_in_the_same_functional": {"r²SCAN": 2.5, "PBEsol": 3.25, "RPBE": 2.66, "r²SCAN with spin–orbit coupling": 2.5, "LAK": 2.38, "TASK": 2.1, "HSE06": 2.19}}, "sheets_in_r²SCAN_at_0_K_with_at_least_1_percent_of_the_area": [{"copies": 1, "form": "open", "percent_of_the_area": 53.0, "mean_speed_1e5_m_s": 5.39}, {"copies": 1, "form": "closed, around electrons", "percent_of_the_area": 21.0, "mean_speed_1e5_m_s": 6.66}, {"copies": 6, "form": "closed, around electrons", "percent_of_the_area": 21.0, "mean_speed_1e5_m_s": 2.17}, {"copies": 2, "form": "closed, around electrons", "percent_of_the_area": 4.9, "mean_speed_1e5_m_s": 5.27}], "percent_of_the_projected_states_within_0.1_eV_of_the_Fermi_level_in_r²SCAN": {"Ca s": 13, "Ca p": 47, "Ca d": 40}, "notes_on_the_results": {"doubts": ["In r²SCAN the search found a spin-polarised state 20 meV an atom lower, with next to no net moment on any atom. It wasn't taken, so the values are those of the state without spin. r²SCAN tends to overstate metals' magnetism, so the real crystal may have no such state."]}, "run_times": ["r²SCAN relaxation of the crystal, with a search for lower electronic states, in the DFT code (2 atoms): 75 s on 32 vCPUs (Intel Xeon).", "PBEsol relaxation of the crystal, with a search for lower electronic states, in the DFT code (2 atoms): 12 s on 32 vCPUs (AMD EPYC).", "RPBE relaxation of the crystal, with a search for lower electronic states, in the DFT code (2 atoms): 38 s on 32 vCPUs (Intel Xeon).", "r²SCAN Fermi surface, in the DFT code (2 atoms): 9 s on 16 vCPUs (AMD EPYC).", "PBEsol Fermi surface, in the DFT code (2 atoms): 8 s on 16 vCPUs (Intel Xeon).", "RPBE Fermi surface, in the DFT code (2 atoms): 6 s on 16 vCPUs (AMD EPYC).", "r²SCAN with spin–orbit coupling Fermi surface, in the DFT code (2 atoms): 13 s on 16 vCPUs (Intel Xeon 6975P-C).", "LAK Fermi surface, in the DFT code (2 atoms): 20 s on 16 vCPUs (Intel Xeon).", "TASK Fermi surface, in the DFT code (2 atoms): 6 s on 16 vCPUs (AMD EPYC).", "HSE06 Fermi surface, in the DFT code (2 atoms): 10 s on 16 vCPUs (AMD EPYC)."]}